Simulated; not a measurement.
{"material": "Fm-3m Rb₂O(111) on P-3m1 Ge₂Sb₂Te₅(0001)", "family": "junctions of semiconductors and insulators", "design": {"substrate": "Ge2Sb2Te5", "film": "Rb2O", "fit": 1}, "method": "One abrupt interface between two stoichiometric slabs in vacuum, at 0 K, with the film strained to the substrate. Indices are on the axes of each space group's standard setting. Each crystal was relaxed beforehand in r²SCAN+rVV10 in VASP. The learned potential PET-MAD ranked its faces and endings, and with D3 chose the arrangement, and but for magnetic metals and some other magnets set the film's thinning and inner displacements and each slab's far face, which DFT holds as they are. r²SCAN+rVV10 in our DFT code (PAW, 480 eV, dipole correction) relaxed up to 6 Å on each side of the interface, and the same atoms of each slab alone, for up to three pairs of endings. The values are those of the pair with the highest work of separation less the cost of its two cuts, which is the potential's less what the bare slabs gain in DFT. Band edges are those of the unstrained bulk crystals in HSE06, plus any spin–orbit shift from r²SCAN in VASP, lined up by the atoms' potentials in each slab's middle, and followed to the interface along any field there.", "check_against_measurements": {"summary": "The valence offsets were compared with published measurements on 103 pairs, whatever face was measured, and the conduction offsets on 40, many of them derived from measured gaps. They were 0.91 and 0.93 eV off (root mean square). Half of the valence offsets were within 0.38 eV, but 19 missed by over 1 eV, and the worst by 3.9 eV. Sorted afterwards, those with a face that is said to be made neutral by a partly filled plane, or with a warning of a field, did no better than predicting no change, and those with a gap of over 6 eV were about 1.2 eV off. The work and the dipole are unchecked. About a fifth of the library was added after this comparison: most of its magnets, ordered alloys and semimetals, every crystal of over 24 atoms, and those with Pr, Nd or a noble gas.", "properties": {"valence offset": {"bar": "missed, with a mean error in a change of 0.92 eV, against a bar of 0.35 and 1.76 for predicting no change", "least_change_taken_as_resolved": "0.95 eV"}, "conduction offset": {"bar": "missed, with a mean error in a change of 0.70 eV, against a bar of 0.35 and 1.42 for predicting no change", "least_change_taken_as_resolved": "0.95 eV"}}}, "known_limit": "Our DFT code often warns that a k-mesh, which is shifted off Γ, lacks the crystal's symmetry. For 107 bulk crystals with that warning, the HSE06 gaps were within 0.1 eV of VASP's. Its effect on the slabs is untested.", "warnings": ["Spin–orbit coupling may close or invert Ge₂Sb₂Te₅'s gap, which these edges don't allow for, so they may be out by a few tenths of an eV.", "Ge₂Sb₂Te₅ is a small ordered cell, which stands for a crystal whose mixed atoms are usually disordered. Its gap and band edges may differ from a random one's by a few tenths of an eV.", "Nothing tests how far the two crystals would react in time, or whether this interface could be grown. Other faces, endings or oxygen contents can give very different values."], "caution": "Some of these results are doubtful; see the notes after them.", "substrate": {"formula": "Ge2Sb2Te5", "space_group": "P-3m1", "lattice_lengths_A": [4.243, 4.243, 17.33], "face": "(0001)", "cells_in_the_ending": 1, "outer_planes_before_relaxing": "Te, Sb at 1.7 Å", "on_the_relaxed_bare_face": "each element's outermost atom lies at a depth of 0.0 Å for Te, 1.7 Å for Sb and 5.4 Å for Ge", "hse06_gap_eV": 0.33, "r2scan_rvv10_gap_without_spin_orbit_coupling_eV": 0.37, "spin_orbit_coupling_included": true, "bare_ionisation_energy_eV": 4.68, "bare_electron_affinity_eV": 4.35}, "film": {"formula": "Rb2O", "space_group": "Fm-3m", "lattice_lengths_A": [6.706, 6.706, 6.706], "face": "(111)", "cells_in_the_ending": 1, "outer_planes_before_relaxing": "Rb, O at 1.0 Å, Rb at 1.9 Å", "on_the_relaxed_bare_face": "each element's outermost atom lies at a depth of 0.0 Å for Rb and 1.0 Å for O", "note": "The lattice lengths are the unstrained crystal's, and the bare levels the strained film's.", "hse06_gap_eV": 2.75, "r2scan_rvv10_gap_without_spin_orbit_coupling_eV": 1.77, "spin_orbit_coupling_included": true, "bare_ionisation_energy_eV": 2.57, "bare_electron_affinity_eV": -0.18}, "fit": "3 cells of Rb₂O(111) on 4 of Ge₂Sb₂Te₅(0001), with [11-2] along [11-20], in 62.4 Å² and 117 atoms; the film is strained by +3.3% and +3.3% in the plane and −4.0% along its normal", "values": {"valence_offset_eV": -0.32, "conduction_offset_eV": 2.1, "work_of_separation_J_per_m2": 0.33, "shortest_distance_across_A": 3.52, "interface_dipole_eV": -2.43, "alignment": "straddling (type I), with the lower conduction edge in Ge₂Sb₂Te₅ and the higher valence edge in Ge₂Sb₂Te₅"}, "standard_errors": {}, "definitions": {"valence_offset_eV": "The film's valence edge less the substrate's.", "conduction_offset_eV": "The film's conduction edge less the substrate's.", "work_of_separation_J_per_m2": "The energy to part the interface into two relaxed slabs, with the film still strained.", "shortest_distance_across_A": "The shortest distance between an atom of the substrate and one of the film.", "interface_dipole_eV": "How far joining raises the film's levels against the substrate's, from where a common vacuum level puts them."}, "search": ["the learned potential PET-MAD, with D3's dispersion, relaxed 32 placings, and has a work of separation of 0.53 J/m² for this one", "Ge₂Sb₂Te₅ ends, before relaxing and in one cell of its face, in Te, Sb at 1.7 Å", "Rb₂O ends, before relaxing and in one cell of its face, in Rb, O at 1.0 Å, Rb at 1.9 Å"], "other_endings": [], "bonding": "shortest distance across 3.52 Å (Rb–Te, the film's atom first); contacts within 1.17 times their covalent radii and 0.7 Å of both atoms' shortest: Rb–Te 11.2 per nm² at 3.52–4.02 Å", "structure": {"cell_A": [[8.487, 0.0, 0.0], [-4.243, 7.35, 0.0], [0.0, 0.0, 67.2]], "symbols": "Te Sb Te Ge Te Ge Te Sb Te Te Sb Te Ge Te Ge Te Sb Te Te Sb Te Ge Te Ge Te Sb Te Te Sb Te Ge Te Ge Te Sb Te Te Sb Te Ge Te Ge Te Sb Te Te Sb Te Ge Te Ge Te Sb Te Te Sb Te Ge Te Ge Te Sb Te Te Sb Te Ge Te Ge Te Sb Te Rb O Rb Rb O Rb Rb O Rb Rb O Rb Rb O Rb Rb O Rb Rb O Rb Rb O Rb Rb O Rb Rb O Rb Rb O Rb Rb O Rb Rb O Rb Rb O Rb Rb O Rb", "substrate_atoms": 72, "positions_from_the_learned_potential_A": [[2.12, 1.23, 7.66], [0.01, 0.0, 9.36], [0.0, 2.45, 11.38], [2.12, 1.22, 13.04], [0.0, 0.0, 14.76], [0.0, 2.45, 16.47], [2.12, 1.22, 18.13], [0.0, 0.0, 20.16], [0.0, 2.45, 21.87], [2.12, 1.22, 24.98], [0.0, 0.0, 26.68], [0.0, 2.45, 28.71], [2.12, 1.22, 30.37], [0.0, 0.0, 32.09], [0.0, 2.45, 33.8], [2.12, 1.22, 35.51], [4.25, 7.33, 37.47], [-0.0, 2.46, 39.12], [0.0, 4.9, 7.66], [-2.12, 3.68, 9.36], [-2.12, 6.13, 11.38], [0.0, 4.9, 13.04], [-2.12, 3.67, 14.76], [-2.12, 6.12, 16.47], [0.0, 4.9, 18.13], [-2.12, 3.67, 20.16], [-2.12, 6.12, 21.87], [0.0, 4.9, 24.98], [-2.12, 3.67, 26.68], [-2.12, 6.12, 28.71], [0.0, 4.9, 30.37], [-2.12, 3.67, 32.09], [-2.12, 6.12, 33.8], [0.0, 4.91, 35.51], [6.35, 3.67, 37.46], [-2.14, 6.13, 39.23], [6.37, 1.23, 7.66], [4.25, 0.0, 9.36], [4.25, 2.45, 11.38], [6.36, 1.22, 13.04], [4.24, 0.0, 14.76], [4.24, 2.45, 16.47], [6.36, 1.22, 18.13], [4.24, 0.0, 20.16], [4.24, 2.45, 21.87], [6.36, 1.22, 24.98], [4.24, 0.0, 26.68], [4.24, 2.45, 28.71], [6.36, 1.22, 30.37], [4.24, 0.0, 32.09], [4.24, 2.45, 33.8], [6.36, 1.23, 35.51], [-0.0, 7.34, 37.49], [4.25, 2.46, 39.22], [4.25, 4.9, 7.66], [2.13, 3.68, 9.36], [2.12, 6.13, 11.38], [4.24, 4.9, 13.04], [2.12, 3.67, 14.76], [2.12, 6.12, 16.47], [4.24, 4.9, 18.13], [2.12, 3.67, 20.16], [2.12, 6.12, 21.87], [4.24, 4.9, 24.98], [2.12, 3.67, 26.68], [2.12, 6.12, 28.71], [4.24, 4.9, 30.37], [2.12, 3.67, 32.09], [2.12, 6.12, 33.8], [4.24, 4.9, 35.47], [2.13, 3.69, 37.47], [2.11, 6.12, 39.23], [-0.12, 2.5, 59.54], [1.29, 0.04, 58.44], [2.71, 2.5, 57.54], [1.29, 0.05, 55.63], [2.71, 2.5, 54.72], [-0.12, 2.5, 53.8], [2.71, 2.5, 51.92], [-0.12, 2.5, 51.0], [1.29, 0.05, 50.08], [-0.12, 2.5, 48.21], [1.3, 0.05, 47.29], [2.67, 2.51, 46.34], [1.32, 0.0, 44.36], [2.67, 2.5, 43.67], [-0.16, 2.51, 42.61], [4.12, 4.95, 59.54], [5.54, 2.49, 58.44], [-1.53, 4.95, 57.54], [5.53, 2.5, 55.63], [-1.53, 4.95, 54.72], [4.12, 4.95, 53.8], [-1.54, 4.95, 51.92], [4.13, 4.95, 51.0], [5.54, 2.5, 50.08], [4.12, 4.95, 48.21], [5.54, 2.5, 47.29], [-1.52, 4.93, 46.31], [5.44, 2.48, 44.39], [-1.57, 4.93, 43.63], [4.23, 4.91, 42.26], [4.12, 0.05, 59.54], [1.29, 4.94, 58.44], [6.95, 0.05, 57.54], [1.29, 4.95, 55.63], [6.96, 0.05, 54.72], [4.12, 0.05, 53.8], [6.95, 0.05, 51.92], [4.13, 0.05, 51.0], [1.29, 4.95, 50.08], [4.12, 0.05, 48.21], [1.3, 4.95, 47.29], [6.97, 0.07, 46.34], [1.34, 5.01, 44.35], [6.92, 0.1, 43.68], [4.15, 0.04, 42.25]], "relaxed_positions_A": [[2.12, 1.23, 7.66], [0.01, 0.0, 9.36], [0.0, 2.45, 11.38], [2.12, 1.22, 13.04], [0.0, 0.0, 14.76], [0.0, 2.45, 16.47], [2.12, 1.22, 18.13], [0.0, 0.0, 20.16], [0.0, 2.45, 21.87], [2.12, 1.22, 24.98], [0.0, 0.0, 26.68], [0.0, 2.45, 28.71], [2.12, 1.22, 30.37], [0.0, 0.0, 32.09], [0.0, 2.45, 33.8], [2.14, 1.21, 35.51], [4.24, 7.34, 37.47], [0.04, 2.43, 39.11], [0.0, 4.9, 7.66], [-2.12, 3.68, 9.36], [-2.12, 6.13, 11.38], [0.0, 4.9, 13.04], [-2.12, 3.67, 14.76], [-2.12, 6.12, 16.47], [0.0, 4.9, 18.13], [-2.12, 3.67, 20.16], [-2.12, 6.12, 21.87], [0.0, 4.9, 24.98], [-2.12, 3.67, 26.68], [-2.12, 6.12, 28.71], [0.0, 4.9, 30.37], [-2.12, 3.67, 32.09], [-2.12, 6.12, 33.8], [0.03, 4.89, 35.51], [6.34, 3.67, 37.47], [-2.1, 6.1, 39.23], [6.37, 1.23, 7.66], [4.25, 0.0, 9.36], [4.25, 2.45, 11.38], [6.36, 1.22, 13.04], [4.24, 0.0, 14.76], [4.24, 2.45, 16.47], [6.36, 1.22, 18.13], [4.24, 0.0, 20.16], [4.24, 2.45, 21.87], [6.36, 1.22, 24.98], [4.24, 0.0, 26.68], [4.24, 2.45, 28.71], [6.36, 1.22, 30.37], [4.24, 0.0, 32.09], [4.24, 2.45, 33.8], [6.38, 1.21, 35.51], [-0.02, 7.36, 37.49], [4.28, 2.44, 39.23], [4.25, 4.9, 7.66], [2.13, 3.68, 9.36], [2.12, 6.13, 11.38], [4.24, 4.9, 13.04], [2.12, 3.67, 14.76], [2.12, 6.12, 16.47], [4.24, 4.9, 18.13], [2.12, 3.67, 20.16], [2.12, 6.12, 21.87], [4.24, 4.9, 24.98], [2.12, 3.67, 26.68], [2.12, 6.12, 28.71], [4.24, 4.9, 30.37], [2.12, 3.67, 32.09], [2.12, 6.12, 33.8], [4.27, 4.89, 35.47], [2.12, 3.71, 37.47], [2.14, 6.11, 39.23], [-0.13, 2.49, 59.51], [1.29, 0.04, 58.41], [2.71, 2.5, 57.51], [1.29, 0.04, 55.6], [2.71, 2.5, 54.69], [-0.13, 2.5, 53.77], [2.7, 2.5, 51.89], [-0.12, 2.5, 50.97], [1.29, 0.05, 50.05], [-0.13, 2.5, 48.18], [1.29, 0.05, 47.25], [2.68, 2.5, 46.35], [1.31, 0.01, 44.38], [2.7, 2.5, 43.64], [-0.16, 2.51, 42.63], [4.12, 4.94, 59.51], [5.53, 2.49, 58.41], [-1.54, 4.95, 57.51], [5.53, 2.49, 55.6], [-1.54, 4.95, 54.69], [4.12, 4.95, 53.77], [-1.54, 4.95, 51.89], [4.12, 4.95, 50.97], [5.53, 2.5, 50.05], [4.12, 4.95, 48.18], [5.54, 2.5, 47.25], [-1.53, 4.93, 46.32], [5.46, 2.48, 44.42], [-1.55, 4.94, 43.61], [4.19, 4.91, 42.31], [4.12, 0.04, 59.51], [1.29, 4.94, 58.41], [6.95, 0.05, 57.51], [1.29, 4.94, 55.6], [6.95, 0.05, 54.69], [4.12, 0.05, 53.77], [6.94, 0.05, 51.89], [4.12, 0.05, 50.97], [1.29, 4.95, 50.05], [4.12, 0.05, 48.18], [1.29, 4.95, 47.25], [6.96, 0.06, 46.34], [1.34, 4.99, 44.37], [6.93, 0.07, 43.63], [4.15, 0.04, 42.32]], "largest_force_eV_per_A": 0.02}, "notes_on_the_results": {"warnings": ["Alone, the slab of Rb₂O has states deep in its gap, as a face that isn't fully reconstructed does. Its bare levels, the dipole and the work may therefore be far from a real surface's, and so may the line-up where the crystals hardly bond."]}, "run_times": ["structure search with the learned potential PET-MAD and D3 (117 atoms): 174 s on 16 vCPUs (AMD EPYC).", "r²SCAN+rVV10 potentials and edges of a bulk crystal in our DFT code, 2 runs (3 to 9 atoms): 9 s each on 16 vCPUs (AMD EPYC, Intel Xeon).", "HSE06 band edges of a bulk crystal in our DFT code, 2 runs (3 to 9 atoms): 5 to 17 s each on 16 vCPUs (AMD EPYC).", "r²SCAN+rVV10 relaxation of a slab in our DFT code, 2 runs (72 to 117 atoms): 145 to 640 s each on 16 vCPUs (Intel Xeon).", "r²SCAN+rVV10 single point of a slab in our DFT code, 3 runs (45 to 117 atoms): 36 to 650 s each on 16 vCPUs (AMD EPYC, Intel Xeon).", "r²SCAN+rVV10 relaxation of a slab in our DFT code (45 atoms): 84 s on 16 vCPUs (Intel Xeon)."]}